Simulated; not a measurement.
{"title": "Diffusion of S through RuAl, as an interstitial", "series": ["Light impurities in RuAl, between the sites", "S in intermetallic compounds, between the sites"], "method": "Plane-wave PAW DFT in VASP 6.6.1, in a neutral periodic cell of the ideal crystal, of fixed size, with no spin–orbit coupling. The supercells have no spin, though PBEsol tested the guest's main structures for a moment. The learned potentials PET-MAD-S 1.6 and PET-OMat-S 1.0 proposed structures and shaped the optimiser's steps, and give none of the values. r²SCAN relaxed them with quicker settings: a coarse 2×2×2 k-mesh, a smearing of 0.2 eV, a cutoff of 400 eV, and softer PAW datasets, some with fewer semicore shells. Those also gave the guest's force constants, by central differences with the host held still. Its final energies are single points at 500 eV, with the recommended or harder datasets, on a 5×5×5 mesh in the coarse mesh's density (Harris's energy), extrapolated from a smearing of 0.1 eV to none. For those each structure was given any symmetry that it had within 0.1 Å, and stretched to those datasets' lattice, which was relaxed at 800 eV. r²SCAN+rVV10, PBEsol and RPBE gave single points at those structures on the coarse mesh, stretched to each one's own lattice (for r²SCAN+rVV10 only to first order, by the pressure), and take r²SCAN's correction for the mesh and its force constants. Each relaxed its own gases and elements.", "search": "Between them the potentials found 9 forms and tried 51 paths. r²SCAN's runs on those that could matter numbered 5 for single points, 1 for relaxations and 2 for searches for saddles. Each new saddle that converged was followed down to its ends. Twenty random cases were searched again, harder and from another seed but with the same potentials. They gave no path that was over 0.02 eV (1%) lower. The guest may push out a host atom that stays near, but the crystal has no other defect. In a real film, grain boundaries are often much faster than the lattice.", "definitions": "A migration barrier is the highest saddle of the lowest path found on which the guest can travel without end in those directions, over its lowest form. Directions are on the conventional cell's three axes. The diffusivity is a lone interstitial's, from harmonic transition-state theory for each hop found, summed over the crystal's network of them. It counts only the guest's own vibrations, and leaves out the host's, tunnelling, recrossing, expansion, melting and changes of phase. The theory fails where a barrier is under a few kT, and an error of 0.1 eV is 0.75 decades at 400 °C. The activation energy and D₀ are those of the tangent to ln D against 1/kT. The permeability is the interstitials' steady flux times a film's thickness, with 1 bar of each named gas on one side and no guest on the other. It assumes a dilute solution, surfaces in equilibrium with the gases, and that no compound of the guest forms, so under a reactive gas it's only a coefficient, to be scaled down to the guest's real activity. A relaxation volume is the defect's swelling of the crystal at a fixed shape: the rise in the cell's pressure times its volume, over the bulk modulus for an even scaling of the perfect crystal. A free crystal's can differ much where the crystal is anisotropic or its atoms shift under pressure, and a small one even in sign. The strain energy is roughly what the even swelling would release, and hasn't been taken off.", "known_errors": "We found no sound measurement for this sort of guest and host, so these values are unchecked. In tests, a still finer mesh moved barriers by up to 0.04 eV (3%) in eight cases, harder datasets at 600 eV by up to 0.01 eV (1%) in six, and a self-consistent density by as much in five. The fine mesh's own correction can be 0.2 eV (about 10%), so the path that the coarse one chose may not be quite the lowest. The cell's size wasn't tested. Relaxation volumes come from the coarse mesh, and were up to 12% off for five interstitials, and probably about 20% for copper's vacancy, though one doubtful test gave 50%. A hop that seemed to lie well under the highest had only one single point, which can miss its top.", "host": {"name": "RuAl", "structure": "CsCl type", "space_group": "Pm-3m (221)", "r²SCAN lattice constants, Å": [2.983, 2.983, 2.983], "r²SCAN bulk modulus, under a uniform stretch with no relaxation, GPa": 222, "supercell": "108 sites, about 13 Å or more from their images", "formation energy, eV per atom": {"r²SCAN": -0.72, "r²SCAN+rVV10": -0.71, "PBEsol": -0.63, "RPBE": -0.64}, "r²SCAN mean Bader charges, e": {"Ru": -2.05, "Al": 2.05}}, "traps": "In r²SCAN, the Al vacancy binds this guest by 5.24 eV. That vacancy isn't a plain one: when alone a host atom takes another element's site. In r²SCAN, the Ru vacancy binds this guest by 3.33 eV. That vacancy isn't a plain one: with the guest a host atom takes another element's site. With vacancies in equilibrium, r²SCAN has at most about 10^-13 of the guests as interstitials at 400 °C. So a measured diffusivity would be that much lower, unless the guest moves faster with vacancies, which wasn't calculated. Such traps lower the effective diffusivity, but not the steady permeation by interstitials.", "values": {"migration barrier in all three dimensions, eV": {"static": {"r²SCAN": 1.13, "r²SCAN+rVV10": 1.14, "PBEsol": 1.16, "RPBE": 1.12}, "with zero-point energies": {"r²SCAN": 1.11, "r²SCAN+rVV10": 1.12, "PBEsol": 1.14, "RPBE": 1.09}}, "agreement": "r²SCAN, r²SCAN+rVV10, PBEsol and RPBE put the lowest static barrier from 1.12 to 1.16 eV, a spread of 4% of r²SCAN's value.", "diffusivity": {"log₁₀ D, with D in m²/s": {"100 °C": {"r²SCAN": -21.1, "r²SCAN+rVV10": -21.2, "PBEsol": -21.5, "RPBE": -20.9}, "400 °C": {"r²SCAN": -14.3, "r²SCAN+rVV10": -14.3, "PBEsol": -14.5, "RPBE": -14.2}, "800 °C": {"r²SCAN": -11.1, "r²SCAN+rVV10": -11.2, "PBEsol": -11.3, "RPBE": -11.1}}, "activation energy at 400 °C, eV": {"r²SCAN": 1.13, "r²SCAN+rVV10": 1.14, "PBEsol": 1.16, "RPBE": 1.11}, "log₁₀ D₀ at 400 °C, with D₀ in m²/s": {"r²SCAN": -5.8, "r²SCAN+rVV10": -5.8, "PBEsol": -5.8, "RPBE": -5.8}}, "log₁₀ of the permeability, in atoms m⁻¹ s⁻¹": {"under S₂": {"100 °C": {"r²SCAN": -27.5, "r²SCAN+rVV10": -25.9, "PBEsol": -23.6, "RPBE": -29.5}, "400 °C": {"r²SCAN": -7.3, "r²SCAN+rVV10": -6.4, "PBEsol": -5.1, "RPBE": -8.4}, "800 °C": {"r²SCAN": 2.2, "r²SCAN+rVV10": 2.7, "PBEsol": 3.5, "RPBE": 1.4}}, "under H₂S and H₂": {"100 °C": {"r²SCAN": -35.4, "r²SCAN+rVV10": -33.8, "PBEsol": -33.5, "RPBE": -36.9}, "400 °C": {"r²SCAN": -10.6, "r²SCAN+rVV10": -9.7, "PBEsol": -9.6, "RPBE": -11.4}, "800 °C": {"r²SCAN": 1.0, "r²SCAN+rVV10": 1.5, "PBEsol": 1.6, "RPBE": 0.5}}}}, "the lowest form, in r²SCAN": {"form": "The guest lies 1.49 Å from the nearest site, which is one of Al.", "guest's nearest atoms' distances, Å": {"Al": [2.1, 2.1], "Ru": [2.22, 2.22, 2.22, 2.22]}, "guest's Bader charge, e": -1.24, "guest's Bader volume, Å³": 14.0, "quanta of the guest's vibrations, meV": [54, 54, 58], "relaxation volume, Å³": 20.5, "strain energy of the fixed cell, eV": 0.2, "atoms around the guest (x y z from it, Å)": "Al 0.00 0.00 -2.10; Al 0.00 0.00 2.10; Ru -1.57 -1.57 0.00; Ru 1.57 1.57 0.00; Ru 1.57 -1.57 0.00; Ru -1.57 1.57 0.00; Al -2.99 0.00 1.55; Al 0.00 -2.99 1.55; Al 2.99 0.00 -1.55; Al 0.00 2.99 -1.55; Al 2.99 0.00 1.55; Al 0.00 2.99 1.55; Al -2.99 0.00 -1.55; Al 0.00 -2.99 -1.55"}, "the highest saddle for travel in all three dimensions, in r²SCAN": {"on a hop in which": "the guest moves 2.11 Å", "form": "The guest lies 1.24 Å from the nearest site, which is one of Ru. Site with no atom of its own within 0.7 Å: Ru (1.2 Å from the guest). An atom of Ru (2.1 Å from the guest) lies off the sites, or shares one.", "guest's nearest atoms' distances, Å": {"Ru": [2.08, 2.17, 2.39, 2.58], "Al": [2.12, 2.42, 2.57]}, "guest's Bader charge, e": -1.16, "guest's Bader volume, Å³": 14.4, "quanta of the guest's vibrations across the path, meV": [45, 69], "relaxation volume, Å³": 21.7, "strain energy of the fixed cell, eV": 0.23, "atoms around the guest (x y z from it, Å)": "Ru -0.57 1.82 -0.84; Al 1.51 -0.77 1.27; Ru -0.40 -2.06 -0.55; Ru -0.38 0.94 2.16; Al -2.14 -0.58 0.96; Al 1.11 -0.56 -2.25; Ru 2.34 0.94 -0.55; Al -1.93 -0.47 -2.11; Al 1.18 2.64 1.00; Ru -0.42 -2.01 2.40; Ru 2.58 -2.02 -0.61; Al -2.06 2.58 1.03"}, "path": {"about": "These hops can be repeated without end, with any steps between forms that differ by under 0.35 Å, which are taken to have no barrier and aren't listed. Energies here are r²SCAN's with the quicker settings, which can be 0.1 eV or more off, over form A, which is the lowest. A form with no energy wasn't fully relaxed in DFT, and its shape may be a learned potential's.", "forms": {"A": {"energy, eV": 0.0, "form": "The guest lies 1.49 Å from the nearest site, which is one of Al.", "guest's nearest atoms' distances, Å": {"Al": [2.1, 2.1], "Ru": [2.22, 2.22, 2.22, 2.22]}}}, "hops": [{"from": "A", "to": "A", "in which": "the guest moves 2.11 Å", "top, eV": 1.11}]}, "run_times": ["a perfect crystal, relaxed in r²SCAN in VASP, 4 runs (1 to 2 atoms): 42 to 171 s each on 32 vCPUs (AMD EPYC, Intel Xeon).", "a perfect crystal, relaxed in PBEsol in VASP, 3 runs (1 to 2 atoms): 27 to 61 s each on 32 vCPUs (AMD EPYC).", "a perfect crystal, relaxed in RPBE in VASP, 3 runs (1 to 2 atoms): 25 to 104 s each on 32 vCPUs (AMD EPYC).", "a perfect crystal, relaxed in r²SCAN+rVV10 in VASP, 3 runs (1 to 2 atoms): 52 to 169 s each on 32 vCPUs (AMD EPYC, Intel Xeon).", "a reference gas, relaxed in r²SCAN in VASP, with its vibrations, 3 runs (2 to 3 atoms): 197 to 384 s each on 16 vCPUs (AMD EPYC).", "a reference gas, relaxed in PBEsol in VASP, with its vibrations, 3 runs (2 to 3 atoms): 159 to 232 s each on 16 vCPUs (AMD EPYC).", "a reference gas, relaxed in RPBE in VASP, with its vibrations, 3 runs (2 to 3 atoms): 90 to 222 s each on 16 vCPUs (AMD EPYC, Intel Xeon).", "a reference gas, relaxed in r²SCAN+rVV10 in VASP, with its vibrations, 3 runs (2 to 3 atoms): 550 to 1,131 s each on 16 vCPUs (AMD EPYC, Intel Xeon).", "single points in r²SCAN and r²SCAN+rVV10 in VASP, with Bader charges by critic2, and r²SCAN's levels on the fine mesh, 3 runs (108 to 109 atoms): 2,175 to 4,856 s each on 32 vCPUs (AMD EPYC, Intel Xeon).", "a PBEsol single point in VASP, on the coarse mesh, 3 runs (108 to 109 atoms): 600 to 990 s each on 16 vCPUs (AMD EPYC).", "a RPBE single point in VASP, on the coarse mesh, 3 runs (108 to 109 atoms): 678 to 1,189 s each on 16 vCPUs (AMD EPYC).", "a search for forms and paths with the learned potential PET-MAD-S 1.6, which only proposes structures (109 atoms): 1,038 s on 8 vCPUs (AMD EPYC).", "a search for forms and paths with the learned potential PET-OMat-S 1.0, which only proposes structures (109 atoms): 503 s on 8 vCPUs (AMD EPYC).", "the choice of the next runs, with any further paths from the learned potential PET-MAD-S 1.6, 4 runs: 1 to 3 s each on 4 vCPUs (AMD EPYC).", "a r²SCAN single point in VASP, to screen a proposed structure, 5 runs (109 atoms): 549 to 1,308 s each on 16 vCPUs (AMD EPYC, Intel Xeon).", "a r²SCAN relaxation in VASP, with the guest's force constants (109 atoms): 1,125 s on 32 vCPUs (Intel Xeon).", "a r²SCAN search for a saddle in VASP, with the guest's force constants and a descent to its ends (109 atoms): 2,177 s on 32 vCPUs (AMD EPYC).", "a r²SCAN search for a saddle in VASP, from an elastic band, with the guest's force constants and a descent to its ends (109 atoms): 8,316 s on 32 vCPUs (AMD EPYC).", "PBEsol single points in VASP, with and without spin, 2 runs (109 atoms): 854 to 1,044 s each on 16 vCPUs (AMD EPYC, Intel Xeon)."]}